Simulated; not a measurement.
{"film": "amorphous In–Ga–Zn oxide (In:Ga:Zn = 1:2:1)", "defect": "two H in an oxygen vacancy", "series": "Pairs of H in oxygen vacancies in amorphous In–Ga–Zn oxide (In:Ga:Zn = 1:2:1), from site to site", "method": "Plane-wave PAW DFT in our DFT code, at the one k-point (¼, ¼, ¼) and at the film's own fixed lattice. r²SCAN found the structures, with the middle of a smooth cutoff at 330 eV in the searches and then at 540 eV. HSE06, DD-PBE0 and HISS are single points at those structures, at 510 eV. DD-PBE0 has 1/ε∞ = 0.287 of exact exchange, by the film's calculated ε∞, and HISS is a double range-separated hybrid. An even number of electrons was relaxed without spin, and then tested for a lower magnetic state in r²SCAN, but in the hybrids only at saddles with a narrow gap. \"HSE06, relaxed\" is no single point, but has each structure converged again in HSE06. At each charge DFT relaxed starting structures about the site, and for a full shell that stayed there a learned potential proposed more. The lowest form at the site was taken, which needn't be the lowest in the cell. Where hops were searched, it then settled, step by step, into any lower minimum that it reaches with its electrons kept, either over less than 0.2 eV or, if that minimum is no hop away, by a way no higher than its lowest hop. Values are for the settled form unless they say otherwise. At charge 0 only forms with both H on metals were searched, and others may lie lower. At +2, which was searched less widely, the pair is H₂, or one H on metal with a hydroxyl near it. A hop moves an O or H by over 1.5 Å to another site, or changes what an H is bonded to. It keeps any trapped electrons at every minimum and saddle on its way, and in r²SCAN has a barrier back of at least 0.15 eV. Its barrier is r²SCAN's highest saddle over the start, with no zero-point energy or correction for images. Where it has several, those within 0.1 eV of that one were tested too, and some lower ones, as where its prefactor is large. Its rate adds the waiting time over any of them that lengthens the wait by a quarter or more in some method. An untested one may still be the slowest. A rate is along that one way, and counts no time in any minimum but the start. A hop's end may fall further. A single hop may be undone, so these aren't the activation energies of diffusion. Climbing-image nudged elastic bands (NEBs) ran towards the likeliest neighbouring minima. A saddle was sought at each hump, and any that converged was relaxed down both sides, until saddles, or NEBs with no hump, joined the two ends, or a few rounds had run. The lowest hops found are given, with each sort of end in turn. Rates are from harmonic transition-state theory with quantum modes and no thermal expansion, times Skodje and Truhlar's tunnelling factor for a parabolic barrier. A prefactor is one saddle's rate divided by exp(−barrier/kT), so it includes the zero-point energy, which the barrier leaves out. Every method's rate has r²SCAN's prefactor, in which any other mode within 15 cm⁻¹ of zero counts as 15. The modes are the whole cell's, at the lower cutoff. Structures and charges are r²SCAN's. In, Ga and Zn count as bonded to O within 2.65, 2.35 and 2.5 Å, and to H within 2.45, 2.2 and 2.25. A bond to O is broken or made if it passes that by 0.15 Å on both sides. Coordinates are in Å from the O, the vacant site, the H or the middle of two H.", "film's_making": "The film is modelled by 8 cubic, periodic and stoichiometric cells of 171 atoms, with no surface and no hydrogen of their own. A learned potential cooled each from a melt, at 10 K/ps from 1,900 to 700 K, at no pressure. r²SCAN relaxed the cells to zero pressure, though a cube keeps a shear stress of about 1 GPa, and aged them: it put a vacancy (neutral, and +2) or a proton at each O, or a hydride beside each metal atom, relaxed, undid that and relaxed again, and kept any form that was over 0.04 eV lower with no O–O or metal–metal bond. A wider search can still find lower ones. A sputtered or ALD film isn't made so, and its structure may differ.", "known_errors": "At 34 sites r²SCAN's search was repeated with twice the effort and another seed. Of their 50 lowest barriers, 37 stayed within 0.05 eV. The rest moved by a median of 24%, and three several-fold, mostly as the defect began in another form. At the full cutoff and with opposite finite differences, 12 hops' r²SCAN prefactors moved by 0.08 of a decade (root mean square; 20%), but the harmonic approximation itself wasn't tested. Converged again in cells eight times as large, in r²SCAN at the lower cutoff, 61 barriers moved by 0.10 eV (root mean square; 12% of their mean), and most where the defect rearranges the film widely. Nine more had saddles whose filled level lay over r²SCAN's conduction edge or within 0.3 eV of it, and at least four of those ionised. Even with their electrons kept at the defect, the nine fell by 25% on average (17% in HSE06 at those structures), and two by over 75%. At the same structures, 31 r²SCAN barriers differed in VASP by 0.05 eV (root mean square; 6%). Against the RPA at the same structures, 36 barriers of defects with H were on average 12% lower in r²SCAN, and 7 to 8% in HSE06 and DD-PBE0, while HISS's scattered by 12%. For 24 of bare vacancies, the root mean square difference was 5% in HSE06 and DD-PBE0, 10% in r²SCAN and 14% in HISS.", "lab_check": "We found no measured barrier or rate that is known to be this defect's, so these values are unchecked. Models of films' anneals and transistors' drift that were built on like calculations have missed their tests against measurements.", "cell": {"atoms": "In18 Ga36 Zn18 O99", "side_Å": 12.88, "film's_density_g/cm³": 5.66}, "site": "cell 2, site 126 (In3), an O that was chosen at random, apart from its cell's others, but its defect then led to a lower form of the cell, in which it needn't be a typical one", "charges": [{"charge": "0", "start": {"vacant_O_site_in_the_perfect_film": {"its_metals_(and_how_many_O_each_has)": "In at 2.03 Å (5 O), In at 2.09 Å (5 O), In at 2.11 Å (6 O)", "Bader_charge_e": -1.27, "electron's_potential_energy_over_the_mean_at_O_eV": 0.36}, "hydrogen_is": "two H on metals", "hydrogen": [{"nearest_O_Å": 2.736, "its_metals": "In at 1.82 Å (5 O), In at 2.00 Å (5 O)", "other_H_Å": 2.419, "Bader_charge_e": -0.44}, {"nearest_O_Å": 2.373, "its_metals": "In at 1.77 Å (4 O), Ga at 1.95 Å (4 O)", "other_H_Å": 2.419, "Bader_charge_e": -0.43}]}, "search": "31 relaxations at neighbouring places, 21 NEBs and 23 saddles", "hops": [{"hop": "from two H on metals to one H on metal and a hydroxyl", "saddles_on_the_way": 1, "H_moves_Å": [0.13, 2.69], "film's_change": {"furthest_move": "Zn by 0.57 Å", "move_over_0.5_Å": "1 Zn", "bonds_made": "1 Zn–O"}, "saddle": {"its_unstable_mode_moves_most": "H", "hydrogen": [{"nearest_O_Å": 2.709, "its_metals": "In at 1.77 Å (4 O), In at 2.02 Å (5 O)", "other_H_Å": 2.603, "Bader_charge_e": -0.4}, {"nearest_O_Å": 1.4, "next_O_Å": 2.65, "between_those_O_Å": 2.8, "nearest_O's_metals": "Ga at 1.83 Å (4 O), In at 2.09 Å (5 O)", "its_metals": "In at 1.87 Å (4 O), Ga at 2.16 Å (4 O)", "other_H_Å": 2.603, "Bader_charge_e": 0.03}], "atoms_within_3.5_Å_of_the_moving_H_xyz": "H 0.00 0.00 0.00; O -0.67 1.22 -0.15; In 0.24 -1.85 0.01; Ga -1.92 0.18 -0.98; In 0.17 1.90 1.64; H 0.66 0.15 2.51; O 2.01 1.64 0.53; Zn 1.72 1.50 -1.35; O -2.13 -1.68 -0.63; O 1.61 0.00 -2.56; O -1.25 0.25 -2.76; In 2.29 -0.38 2.07; O 2.33 -2.15 0.79; O 0.17 -2.74 -1.91", "imaginary_wavenumber_cm⁻¹": 855}, "end": {"hydrogen_is": "one H on metal and a hydroxyl", "hydrogen": [{"nearest_O_Å": 2.72, "its_metals": "In at 1.80 Å (5 O), In at 1.99 Å (5 O)", "other_H_Å": 4.113, "Bader_charge_e": -0.43}, {"nearest_O_Å": 0.982, "next_O_Å": 1.91, "between_those_O_Å": 2.88, "nearest_O's_metals": "Zn at 2.12 Å (4 O), In at 2.18 Å (5 O), Ga at 2.24 Å (4 O)", "other_H_Å": 4.113, "Bader_charge_e": 0.6}], "trapped_electrons": {"of_the_highest_filled_level": "In with 4 O has 23% (and gains 0.69 e), Ga with 4 O has 15% (and gains 0.42 e)", "closest_of_those_metals": "In–Ga at 2.66 Å, against 3.30 in the perfect film"}}, "end_over_the_start_eV": {"r²SCAN": -0.18, "HSE06": -0.19, "DD-PBE0": -0.14, "HISS": -0.02, "HSE06, relaxed": -0.19}, "barrier_eV": {"r²SCAN": 0.96, "HSE06": 1.0, "DD-PBE0": 1.03, "HISS": 1.15, "HSE06, relaxed": 1.0}, "barrier's_range_across_methods": {"eV": 0.18, "percent_of_their_mean": 18}, "zero-point_change_eV": -0.05, "rates": {"100 °C": {"prefactor_THz": 23.0, "log10_of_the_rate_per_second": {"r²SCAN": 0.4, "HSE06": -0.2, "DD-PBE0": -0.6, "HISS": -2.1, "HSE06, relaxed": -0.2}, "range_in_decades": 2.5, "H's_rate_over_D's": 2.3}, "250 °C": {"prefactor_THz": 13.0, "log10_of_the_rate_per_second": {"r²SCAN": 3.8, "HSE06": 3.5, "DD-PBE0": 3.2, "HISS": 2.1, "HSE06, relaxed": 3.5}, "range_in_decades": 1.8, "H's_rate_over_D's": 1.8}, "400 °C": {"prefactor_THz": 10.0, "log10_of_the_rate_per_second": {"r²SCAN": 5.8, "HSE06": 5.5, "DD-PBE0": 5.3, "HISS": 4.4, "HSE06, relaxed": 5.5}, "range_in_decades": 1.4, "H's_rate_over_D's": 1.6}}}, {"hop": "from two H on metals to H₂", "saddles_on_the_way": 1, "H_moves_Å": [2.53, 1.22], "film's_change": {"furthest_move": "O by 0.78 Å", "move_over_0.5_Å": "3 O and 1 Zn", "bonds_broken": "2 In–O and 1 Zn–O", "bonds_made": "1 Ga–O and 1 Zn–O"}, "saddle": {"its_unstable_mode_moves_most": "H", "hydrogen": [{"nearest_O_Å": 2.58, "its_metals": "In at 2.06 Å (3 O), In at 2.19 Å (5 O), In at 2.32 Å (4 O)", "other_H_Å": 0.939, "Bader_charge_e": -0.04}, {"nearest_O_Å": 2.546, "its_metals": "In at 1.91 Å (4 O)", "other_H_Å": 0.939, "Bader_charge_e": -0.27}], "atoms_within_3.5_Å_of_the_moving_H_xyz": "H 0.00 0.00 0.00; H -0.39 -0.22 -0.82; In 1.43 -0.20 1.46; In -0.43 1.99 0.82; In -0.40 -2.12 -0.85; O 1.56 -2.05 -0.02; O 1.08 2.41 -0.59; O -1.75 1.94 -0.85; Ga -2.46 0.48 -1.71; Zn 1.18 1.69 -2.30; O -2.55 -1.48 -1.35; O 0.90 -1.84 2.63; O 1.08 0.05 -3.27; O -2.04 1.78 2.20", "imaginary_wavenumber_cm⁻¹": 373}, "end": {"hydrogen_is": "H₂", "hydrogen": [{"nearest_O_Å": 2.475, "its_metals": "In at 2.16 Å (4 O)", "other_H_Å": 0.779, "Bader_charge_e": -0.19}, {"nearest_O_Å": 1.734, "its_metals": "In at 2.34 Å (4 O)", "other_H_Å": 0.779, "Bader_charge_e": 0.15}], "trapped_electrons": {"of_the_highest_filled_level": "In with 3 O has 24% (and gains 0.83 e), In with 5 O has 11% (and gains 0.34 e)", "closest_of_those_metals": "In–In at 2.78 Å, against 3.10 in the perfect film"}}, "end_over_the_start_eV": {"r²SCAN": 0.6, "HSE06": 0.63, "DD-PBE0": 0.66, "HISS": 0.78, "HSE06, relaxed": 0.61}, "barrier_eV": {"r²SCAN": 1.13, "HSE06": 1.23, "DD-PBE0": 1.3, "HISS": 1.49, "HSE06, relaxed": 1.22}, "barrier's_range_across_methods": {"eV": 0.36, "percent_of_their_mean": 29}, "zero-point_change_eV": -0.07, "rates": {"100 °C": {"prefactor_THz": 24.0, "log10_of_the_rate_per_second": {"r²SCAN": -1.8, "HSE06": -3.2, "DD-PBE0": -4.2, "HISS": -6.7, "HSE06, relaxed": -3.1}, "range_in_decades": 4.9, "H's_rate_over_D's": 1.5}, "250 °C": {"prefactor_THz": 16.0, "log10_of_the_rate_per_second": {"r²SCAN": 2.4, "HSE06": 1.4, "DD-PBE0": 0.7, "HISS": -1.1, "HSE06, relaxed": 1.5}, "range_in_decades": 3.5, "H's_rate_over_D's": 1.4}, "400 °C": {"prefactor_THz": 14.0, "log10_of_the_rate_per_second": {"r²SCAN": 4.7, "HSE06": 4.0, "DD-PBE0": 3.4, "HISS": 2.0, "HSE06, relaxed": 4.0}, "range_in_decades": 2.7, "H's_rate_over_D's": 1.3}}}, {"hop": "H moves among the metals", "saddles_on_the_way": 1, "H_moves_Å": [3.88, 1.16], "film's_change": {"furthest_move": "O by 0.76 Å", "move_over_0.5_Å": "5 O and 1 Ga", "bonds_broken": "1 In–O, 1 Ga–O and 3 Zn–O", "bonds_made": "1 Ga–O"}, "saddle": {"its_unstable_mode_moves_most": "H", "hydrogen": [{"nearest_O_Å": 2.307, "its_metals": "Ga at 1.78 Å (4 O), In at 1.82 Å (4 O)", "other_H_Å": 3.739, "Bader_charge_e": -0.44}, {"nearest_O_Å": 2.646, "its_metals": "In at 1.89 Å (4 O), In at 2.14 Å (5 O)", "other_H_Å": 3.739, "Bader_charge_e": -0.47}], "atoms_within_3.5_Å_of_the_moving_H_xyz": "H 0.00 0.00 0.00; Ga -0.01 -0.05 1.78; In -0.26 -0.36 -1.77; O -1.53 1.02 1.39; O 1.75 0.70 1.51; O -0.93 -2.17 -0.69; O 1.76 0.02 -1.75; Ga 2.50 0.61 -0.15; O -0.87 2.14 -1.26; O -0.43 -1.85 1.85; Ga -1.21 2.60 0.49; Zn 0.70 -2.89 0.40; Ga -2.04 -2.44 0.91", "imaginary_wavenumber_cm⁻¹": 75}, "end": {"hydrogen_is": "two H on metals", "hydrogen": [{"nearest_O_Å": 2.406, "its_metals": "Zn at 1.66 Å (4 O), In at 1.98 Å (4 O)", "other_H_Å": 4.8, "Bader_charge_e": -0.5}, {"nearest_O_Å": 2.713, "its_metals": "In at 1.81 Å (4 O), In at 2.21 Å (5 O)", "other_H_Å": 4.8, "Bader_charge_e": -0.45}]}, "end_over_the_start_eV": {"r²SCAN": 0.51, "HSE06": 0.49, "DD-PBE0": 0.48, "HISS": 0.42, "HSE06, relaxed": 0.48}, "barrier_eV": {"r²SCAN": 1.25, "HSE06": 1.26, "DD-PBE0": 1.27, "HISS": 1.32, "HSE06, relaxed": 1.26}, "barrier's_range_across_methods": {"eV": 0.07, "percent_of_their_mean": 6}, "zero-point_change_eV": -0.02, "rates": {"100 °C": {"prefactor_THz": 6.0, "log10_of_the_rate_per_second": {"r²SCAN": -4.1, "HSE06": -4.2, "DD-PBE0": -4.4, "HISS": -5.0, "HSE06, relaxed": -4.2}, "range_in_decades": 1.0, "H's_rate_over_D's": 1.3}, "250 °C": {"prefactor_THz": 5.3, "log10_of_the_rate_per_second": {"r²SCAN": 0.7, "HSE06": 0.6, "DD-PBE0": 0.5, "HISS": 0.0, "HSE06, relaxed": 0.6}, "range_in_decades": 0.7, "H's_rate_over_D's": 1.2}, "400 °C": {"prefactor_THz": 4.9, "log10_of_the_rate_per_second": {"r²SCAN": 3.4, "HSE06": 3.3, "DD-PBE0": 3.2, "HISS": 2.8, "HSE06, relaxed": 3.3}, "range_in_decades": 0.5, "H's_rate_over_D's": 1.1}}}]}], "note_on_the_runs": "A run of rough relaxations has up to four, with the time of all and the steps of the longest.", "run_times": ["rough r²SCAN relaxations of a search, in our DFT code, 8 runs (172 atoms): 289 to 656 s each on 8 vCPUs (AMD EPYC).", "rough r²SCAN bands, with their saddles and descents, in our DFT code, 21 runs (172 atoms): 125 to 2,164 s each on 8 vCPUs (AMD EPYC).", "r²SCAN saddle search and single point, in our DFT code, 3 runs (172 atoms): 262 to 338 s each on 8 vCPUs (AMD EPYC).", "single points in HSE06, DD-PBE0, HISS, with the search for lower states, in our DFT code, 6 runs (172 atoms): 39 to 61 s each on one H200.", "HSE06 saddle search and single point, in our DFT code, 3 runs (172 atoms): 32 to 37 s each on one H200.", "r²SCAN relaxation and single point, in our DFT code, 3 runs (172 atoms): 241 to 278 s each on 8 vCPUs (AMD EPYC).", "HSE06 relaxation and single point, in our DFT code, 3 runs (172 atoms): 29 to 31 s each on one H200.", "the whole cell's rough r²SCAN force constants, by finite differences, in our DFT code, 4 runs (172 atoms): 171 to 232 s each on one H200."]}